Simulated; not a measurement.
{"formula": "ZnRu2O6", "space_group": "P4_2/mnm", "property": "Bader charges", "method": {"name": "r²SCAN, with Bader's analysis of the density", "program": "our DFT code", "known_error": "In our tests on over 100 crystals, our DFT code's and VASP's mean charges of an element differed by 0.01 e in the median, and by about 0.3 e at most, in perchlorates, where our DFT code's match a calculation with all the electrons."}, "notes": ["A Bader charge is not an oxidation state: in a salt it's usually smaller, and in an alloy it also counts how the atoms share the space.", "Our own script averages the atoms' charges, and gives any maximum of the density on a bond between two like atoms of a non-metal or metalloid to those atoms.", "The remaining notes are on the crystal's structure and ground state.", "r²SCAN can choose the wrong magnetic order, or give one to a crystal that really has none."], "caution": "The crystal's structure or ground state is in some doubt; see the notes after the results.", "structure": {"cell": {"a": 4.592, "c": 9.074}, "sites": [["Zn", "2a", 0, 0, 0], ["Ru", "4e", 0, 0, 0.3296], ["O", "4f", 0.3165, 0.3165, 0], ["O", "8j", 0.2983, 0.2983, 0.3247]], "relaxed_in": "r²SCAN", "starting_structure": "a guess, made by putting other elements into another crystal's structure, and relaxing or resizing it with learned potentials"}, "values": {"mean_charges_e": {"Zn": 1.46, "Ru": 2.16, "O": -0.96}, "mean_basin_volumes_Å3": {"Zn": 8.4, "Ru": 9.8, "O": 11.3}}, "ground_state": {"method": "r²SCAN", "program": "our DFT code", "energy_above_hull_meV_per_atom": 0, "magnetic_order": "antiferromagnetic"}, "notes_on_the_results": {"notes": ["The remaining notes are on the crystal's structure and ground state.", "Without a U, the gap in r²SCAN of a compound with moments on an open d shell can be several times too narrow.", "The ground state leaves out spin–orbit coupling, which is strong on Ru, and can change or remove the moments, and with them the order and any gap."]}, "run_times": {"this_property": ["Our DFT code, r²SCAN single point with Bader charges (18 atoms, 192 k-points, spin-polarised): 63 s on 4 vCPUs (AMD EPYC)."]}}